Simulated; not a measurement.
{"title": "Ordered monolayers of R–SH (R = phenyl) on bare CoSi₂(111), ending in a Si–Co–Si trilayer", "method": "Plane-wave PAW DFT in VASP 6.6.1, at 0 K with no vibrations. rev-vdW-DF2 relaxed the structures, and r²SCAN+rVV10, optB88-vdW and BEEF-vdW are single points on those. The three vdW-DFs use VASP's recommended PAW datasets at 500 eV, and r²SCAN+rVV10 harder ones at 600 eV. The single points have real-space projectors, a dipole correction and on a metal a finer mesh of k-points than the relaxations. Smearing is Gaussian, of 0.15 eV on a metal and otherwise 0.03, and energies are extrapolated to none. At each density, rigid molecules with extended chains were packed from random starts, the learned potential PET-MAD-S with D3 relaxed and varied the best of those, and DFT relaxed the lowest few. The free molecule is the lowest of up to four conformers, with its chain extended. A further search started with a ring lying flat on the face, and kept only layers whose every molecule is bound to it.", "known_errors": "This kind of calculation missed our marks against measured monolayers, each of which was compared at its measured density, or else at the one with the lowest energy per molecule. For 33 layers the change of work function was off by 0.5 to 0.6 eV (69 to 87%, by the functional), mostly too negative, which is about as poor as guessing one value. Only 8 of those were measured from a clean face, and there rev-vdW-DF2 was off by 0.4 eV (56%). The tilts of 22 were off by 23° (109%), mostly too large. The thicknesses of 13 were off by 18%, and the densities of 18 by 19%, both mostly too small. The energies are unchecked. A second, harder search of 55 random layers found a packing over 0.1 eV lower for 3 of them, by up to 0.3 eV (16%). It moved their changes of work function, which depend strongly on the packing, by about 0.14 eV (12%) on average, and by up to 1.6 eV. Finer k-points moved 16 layers' energies by at most 0.02 eV (0.3% on average). The layer is a perfect crystal with at most three molecules in its cell, on a flat face. So small a cell can space the heads unevenly, which overstates a layer's crowding. A real layer has disordered chains, domains and pinholes, and may rebuild the face, as thiolates do on Cu, Ag and Au by binding adatoms. The search started from the stated form of the head, with acidic protons free to move, so another form may be lower. No barrier to forming the layer, or to its falling apart, was calculated. The energies leave out the entropy that a gas loses on binding, and any solvent, so they don't by themselves say which density forms. ", "face": {"name": "bare CoSi₂(111), ending in a Si–Co–Si trilayer", "made": "The slab was cut from the bulk crystal, with 3 Si–Co–Si trilayers. The lowest is held at the bulk's places. It keeps the lattice constants of r²SCAN+rVV10, and was relaxed again in each layer's own cell."}, "molecule": {"formula": "C₆H₆S", "smiles": "Sc1ccccc1", "R": "phenyl"}, "equation": "R–SH → RS* + ½ H₂", "notation": "* marks what is on the face, and a negative energy is downhill from the clean face and the gas. A tilt is from the face's normal, and the thickness runs from the clean face's highest atom to each molecule's highest, both other than H, and is averaged over the cell's molecules. The change of work function is that of the vacuum level over the face, against that under the slab.", "layers": [{"molecules_per_nm²": 4.1, "area_per_molecule_Å²": 24.4, "molecules_in_the_cell": 2, "k_points": "6×6", "energy_of_the_equation_per_molecule_eV": {"rev-vdW-DF2": -1.49, "r²SCAN+rVV10": -1.64, "optB88-vdW": -1.53, "BEEF-vdW": -1.09}, "energy_per_area_in_rev-vdW-DF2_eV_per_nm²": -6.1, "change_of_work_function_eV": {"rev-vdW-DF2": -1.75, "r²SCAN+rVV10": -1.91, "optB88-vdW": -1.72, "BEEF-vdW": -1.71}, "work_function_of_the_clean_slab_eV": {"rev-vdW-DF2": 5.3, "r²SCAN+rVV10": 5.34, "optB88-vdW": 5.31, "BEEF-vdW": 5.37}, "tilt_of_each_tail_degrees": [36, 36], "thickness_Å": 5.1, "each_molecule's_bonds_to_the_face_Å": ["S–Si 2.23, S–Co 2.36", "S–Si 2.23, S–Co 2.36"], "packings_relaxed_with_the_potential": 58, "DFT's_other_packings_above_it_eV_per_molecule": [0.05, 0.2]}, {"molecules_per_nm²": 3.28, "area_per_molecule_Å²": 30.5, "molecules_in_the_cell": 2, "k_points": "5×7", "energy_of_the_equation_per_molecule_eV": {"rev-vdW-DF2": -1.61, "r²SCAN+rVV10": -1.75, "optB88-vdW": -1.64, "BEEF-vdW": -1.24}, "energy_per_area_in_rev-vdW-DF2_eV_per_nm²": -5.3, "change_of_work_function_eV": {"rev-vdW-DF2": -1.47, "r²SCAN+rVV10": -1.6, "optB88-vdW": -1.43, "BEEF-vdW": -1.43}, "work_function_of_the_clean_slab_eV": {"rev-vdW-DF2": 5.32, "r²SCAN+rVV10": 5.34, "optB88-vdW": 5.31, "BEEF-vdW": 5.37}, "tilt_of_each_tail_degrees": [59, 38], "thickness_Å": 4.5, "each_molecule's_bonds_to_the_face_Å": ["S–Si 2.23, S–Co 2.32", "S–Si 2.24, S–Co 2.33"], "packings_relaxed_with_the_potential": 58, "DFT's_other_packings_above_it_eV_per_molecule": [0.02, 0.21]}], "between_the_densities": {"molecules_per_nm²_with_the_lowest_energy_per_molecule": {"rev-vdW-DF2": 3.28, "r²SCAN+rVV10": 3.28, "optB88-vdW": 3.28, "BEEF-vdW": 3.28}, "one_density_is_within_0.05_eV_of_the_lowest_in_every_method": true, "energy_of_each_added_molecule_eV": {"from 3.28 to 4.10 per nm²": {"rev-vdW-DF2": -1.0, "r²SCAN+rVV10": -1.2, "optB88-vdW": -1.1, "BEEF-vdW": -0.5}}, "note": "An added molecule's energy is a small difference between two layers, which magnifies their errors several times."}, "structure_of_one_layer": {"molecules_per_nm²": 4.1, "cell_Å": [[3.753, 6.5, 0.0], [-3.753, 6.5, 0.0], [0.0, 0.0, 36.0]], "atoms_Å": ["Si 0.00 6.50 1.00 held", "Co 0.00 2.17 1.77 held", "Si -1.88 7.58 2.53 held", "Si 0.01 8.66 4.04", "Co -1.86 7.59 4.91", "Si -1.88 9.75 5.75", "Si 1.89 7.56 7.15", "Co 0.01 6.51 8.16", "Si 0.09 8.69 8.69", "Si 1.88 3.25 1.00 held", "Co -1.88 5.42 1.77 held", "Si 0.00 4.33 2.53 held", "Si 1.88 5.41 4.04", "Co 0.02 4.34 4.91", "Si 0.00 6.50 5.75", "Si 0.01 10.80 7.15", "Co -1.87 9.76 8.16", "Si 1.96 5.44 8.69", "Si -1.88 3.25 1.00 held", "Co 1.88 5.42 1.77 held", "Si 0.00 10.83 2.53 held", "Si -1.87 5.41 4.06", "Co -0.01 10.82 4.87", "Si -3.75 6.50 5.67", "Si 0.04 4.34 7.22", "Co -1.86 3.25 7.99", "Si -1.94 5.39 8.63", "Si 0.00 0.00 1.00 held", "Co 0.00 8.67 1.77 held", "Si 1.88 7.58 2.53 held", "Si 0.01 2.16 4.06", "Co 1.87 7.57 4.87", "Si -1.87 3.25 5.67", "Si -1.83 7.59 7.22", "Co -3.74 6.50 7.99", "Si -0.07 2.14 8.63", "S 0.51 5.79 10.35", "C 1.16 6.91 11.60", "C 0.29 7.24 12.65", "C 0.78 7.91 13.77", "C 2.13 8.25 13.85", "C 2.99 7.93 12.79", "C 2.51 7.25 11.67", "H -0.77 6.98 12.58", "H 0.10 8.18 14.58", "H 2.52 8.78 14.72", "H 4.06 8.17 12.85", "H 3.20 6.94 10.88", "S 2.38 2.54 10.35", "C 3.04 3.65 11.60", "C 4.39 4.00 11.67", "C 4.87 4.68 12.79", "C 4.01 5.00 13.85", "C 2.66 4.65 13.77", "C 2.17 3.99 12.65", "H 5.08 3.69 10.88", "H 5.93 4.92 12.85", "H 4.39 5.53 14.72", "H 1.97 4.92 14.58", "H 1.11 3.73 12.58"]}, "run_times": ["rev-vdW-DF2 relaxation of a molecule in VASP, with the learned potential PET-MAD-S choosing the steps (13 atoms): 258 s on 32 vCPUs (AMD EPYC).", "single points of a molecule in VASP, in rev-vdW-DF2, optB88-vdW, BEEF-vdW (13 atoms): 193 s on 32 vCPUs (AMD EPYC).", "single points of a molecule in VASP, in r²SCAN+rVV10 (13 atoms): 223 s on 32 vCPUs (AMD EPYC).", "rev-vdW-DF2 relaxation of a molecule in VASP, with the learned potential PET-MAD-S choosing the steps (2 atoms): 160 s on 8 vCPUs (AMD EPYC).", "single points of a molecule in VASP, in rev-vdW-DF2, optB88-vdW, BEEF-vdW (2 atoms): 206 s on 8 vCPUs (AMD EPYC).", "single points of a molecule in VASP, in r²SCAN+rVV10 (2 atoms): 183 s on 8 vCPUs (AMD EPYC).", "search over packings with the learned potential PET-MAD-S and D3, 4 runs (60 to 69 atoms): 205 to 416 s each on 32 vCPUs (AMD EPYC, Intel Xeon).", "rev-vdW-DF2 relaxation in VASP, with the learned potential PET-MAD-S choosing the steps, 6 runs (60 to 69 atoms): 1,205 to 2,386 s each on 32 vCPUs (AMD EPYC, Intel Xeon).", "rev-vdW-DF2 relaxation in VASP, with the learned potential PET-MAD-S choosing the steps, 5 runs (36 to 45 atoms): 1,293 to 2,092 s each on 16 vCPUs (AMD EPYC, Intel Xeon).", "single points in VASP, in rev-vdW-DF2, optB88-vdW, BEEF-vdW, 3 runs (60 to 69 atoms): 1,961 to 2,209 s each on 32 vCPUs (AMD EPYC, Intel Xeon).", "single points in VASP, in rev-vdW-DF2, optB88-vdW, BEEF-vdW, 3 runs (36 to 45 atoms): 2,497 to 4,440 s each on 16 vCPUs (AMD EPYC, Intel Xeon).", "single points in VASP, in r²SCAN+rVV10, 4 runs (36 to 69 atoms): 3,680 to 6,894 s each on 32 vCPUs (AMD EPYC).", "single points in VASP, in rev-vdW-DF2, with spin, 2 runs (60 to 69 atoms): 640 to 2,093 s each on 32 vCPUs (AMD EPYC, Intel Xeon)."]}